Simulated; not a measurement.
{"formula": "Ca2Bi2O7", "space_group": "Imma", "property": "surface energy and band edges", "of": {"face": "(1 2 1)", "terminations": ["O, with Ca3BiO2 at 0.26 Å beneath it as cut", "O, with O at 0.96 Å and O at 1.25 Å beneath it as cut"]}, "method": {"name": "r²SCAN on a slab", "program": "dft"}, "notes": ["The cut parts a slightly buckled plane of atoms, and a face that ends in the whole plane can have very different values.", "The cut breaks 13.4 Ca–O (2.27 to 2.88 Å) and 7.3 Bi–O (2.07 to 2.13 Å) bonds per nm², for the two new faces together.", "The slab's two sides differ, so its energy and stress are their means, and any pair of numbers is in the order of the terminations.", "The slab is bare and stoichiometric. A learned potential (PET-OMat) chose its cut.", "The values leave out spin–orbit coupling."], "caution": "Some of these results are doubtful; see the notes after them.", "structure": {"cell": {"a": 7.655, "b": 10.629, "c": 7.642}, "sites": [["Ca", "4a", 0, 0, 0], ["Ca", "4c", 0.25, 0.25, 0.25], ["Bi", "4b", 0, 0, 0.5], ["Bi", "4d", 0.25, 0.25, 0.75], ["O", "4e", 0, 0.25, 0.8531], ["O", "8h", 0, 0.0971, 0.2641], ["O", "16j", 0.2177, 0.1182, 0.5525]], "relaxed_in": "r²SCAN", "starting_structure": "a guess, made by putting other elements into another crystal's structure, and relaxing or resizing it with learned potentials", "slab": {"atoms": 110, "thickness_A": 19.0, "surface_cell": {"a": 7.58, "b": 10.82, "gamma": 90.1}}}, "values": {"mean_surface_energy_J_per_m2": null, "ionisation_energy_eV": null, "electron_affinity_eV": null}, "ground_state": {"method": "r²SCAN", "program": "dft", "energy_above_hull_meV_per_atom": 0, "magnetic_order": "none"}, "notes_on_the_results": {"notes": ["As cut, the slab has an electric field inside, from a polar cut or from charge that passes between its sides, and it wasn't relaxed. Another termination of this face needn't have one. Such a field tilts a slab's levels, and makes its energy depend on its thickness. So its figures are unreliable, and none is given as a value.", "The remaining notes are on the crystal's structure and ground state.", "At its size, the gap in r²SCAN is typically 20 to 40% too narrow, by our tests, and can be under half the real one."], "on_the_method": {"known_error": "None applies, since it gives no value."}}, "run_times": {"this_property": ["The learned potential PET-OMat, first guess at the structure, which DFT may not use (22 atoms): 13 s on 4 vCPUs (AMD EPYC).", "The learned potential PET-OMat, screening and relaxations of candidate slabs, 4 runs (at most 128 atoms): from 1.7 min (1 face) to 13 min (12 faces) on 16 vCPUs, summing to 27 min.", "r²SCAN single point, 28 runs: from 15 s (44 atoms, 24 k-points) to 19 min (132 atoms, 40 k-points, cell with vacuum) on 16 vCPUs (AMD EPYC), summing to 1.8 h.", "r²SCAN single point, 4 runs: from 19 s (22 atoms, 42 k-points) to 77 s (44 atoms, 9 k-points, cell with vacuum) on 4 vCPUs (AMD EPYC), summing to 2.3 min.", "r²SCAN relaxation in a fixed cell, 6 runs (cell with vacuum): from 48 s (44 atoms, 9 k-points, 6 steps) to 9.1 min (110 atoms, 20 k-points, 9 steps) on 16 vCPUs (AMD EPYC), summing to 21 min.", "r²SCAN single point with band energies, 2 runs (bands at 17 k-points, cell with vacuum): 6.8 min (132 atoms, 12 k-points) and 10 min (110 atoms, 40 k-points) on 16 vCPUs (AMD EPYC).", "r²SCAN single point with band energies, 2 runs (22 atoms, bands at 1 k-point): 16 s (3×3×3 k-mesh) and 20 s (48 k-points) on 4 vCPUs (AMD EPYC).", "HSE06 single point with band energies (22 atoms, 48 k-points, bands at 1 k-point): 38 s on 16 vCPUs (AMD EPYC).", "HSE06 single point (88 atoms, 6 k-points, cell with vacuum): 57 min on 32 vCPUs (AMD EPYC).", "HSE06 single point (66 atoms, 6 k-points, cell with vacuum): 50 min on 16 vCPUs (AMD EPYC).", "Together these used 91 vCPU-hours.", "These runs were for 8 cuts of its faces together."]}}